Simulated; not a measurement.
{"material": "Fd-3m TiW(110) [bcc (110)] on R-3m KErTe₂(10-14)", "family": "metals on semiconductors and insulators", "design": {"substrate": "KErTe2", "film": "TiW", "fit": 1}, "method": "One abrupt interface between two stoichiometric slabs in vacuum, at 0 K, with the film strained to the substrate. Indices are on the axes of each space group's standard setting. Each crystal was relaxed beforehand in r²SCAN+rVV10 in VASP. The learned potential PET-MAD ranked its faces and endings, and with D3 chose the arrangement, and but for magnetic metals and some other magnets set the film's thinning and inner displacements and each slab's far face, which DFT holds as they are. r²SCAN+rVV10 in our DFT code (PAW, 480 eV, dipole correction) relaxed up to 6 Å on each side of the interface, and the same atoms of each slab alone, for up to three pairs of endings. The values are those of the pair with the highest work of separation less the cost of its two cuts, which is the potential's less what the bare slabs gain in DFT. Band edges are those of the unstrained bulk crystals in HSE06, plus any spin–orbit shift from r²SCAN in VASP, lined up by the atoms' potentials in each slab's middle, and followed to the interface along any field there.", "check_against_measurements": {"summary": "The barriers were compared with published measurements on 249 pairs, whatever face was measured and with a pair's two barriers related by its measured gap, and were 0.45 eV off for electrons and 0.53 for holes (root mean square), with the largest misses on wide gaps. Their differences between two substrates under one metal beat predicting none, though for electrons only narrowly without the gaps of over 5 eV, but those between two metals on one substrate didn't: they were 0.44 eV off against 0.38, though 70% of those measured at 0.2 eV or more had the right sign. The works were compared with those of 62 pairs, mostly from liquid drops on ceramics or glass and then raised by 28% (the median by which the solid metals' calculated surface energies exceed their liquids' measured surface tensions), and were 0.76 J/m² too high on average, most of all on nitrides, SiC and diamond, and their differences were worse than predicting none (1.04 against 0.54 J/m²). The dipole is unchecked. Where two metals' barriers were calculated to differ by 0.65 eV or more, the measured difference was typically a third of that, so a ranking of metals is the calculation's, and may not hold in real contacts. The 25 electron barriers that were calculated at 0.6 eV or less, with 1.5 eV or more for holes, were 0.5 eV too low on average. About a fifth of the library was added after this comparison: most of its magnets, ordered alloys and semimetals, every crystal of over 24 atoms, and those with Pr, Nd or a noble gas. Eleven electron barriers with those metals, seven of them Cr's, were then 0.77 eV off, or 0.43 without Cr on BN, which was 2.2 eV too low. Three more were stopped unfinished.", "properties": {"electron barrier": {"bar": "missed, with an error in a change of substrate of 0.63 eV, against a bar of 0.40 and 1.31 for predicting no change", "least_change_taken_as_resolved": "0.65 eV"}, "hole barrier": {"bar": "missed, with an error in a change of substrate of 0.80 eV, against a bar of 0.40 and 1.71 for predicting no change", "least_change_taken_as_resolved": "0.8 eV"}}, "failed": {"a barrier's change between two metals on one substrate": "an error of 0.44 eV, against a bar of 0.40 and 0.38 for predicting no change", "work of separation": "an error in a change of 1.04 J/m², against a bar of 0.45 and 0.54 for predicting no change"}}, "known_limit": "Against measurements of liquid metals on crystals with a gap, this method's works of separation did worse than predicting no change. They are those of ideal, clean faces, and can be many times the measured ones, above all on diamond, SiC and nitrides. Where our DFT code holds a lanthanide's 4f shell in the core, it uses pslibrary's PAW files with an added f projector. That projector was set by agreement with VASP, so a repeat in VASP isn't wholly independent.", "warnings": ["The 4f electrons of Er are held in the core, as for a trivalent atom, by pslibrary's PAW files with an added f projector that was set by agreement with VASP.", "TiW is a small ordered cell, which stands for a crystal whose mixed atoms are usually disordered.", "Nothing tests how far the two crystals would react in time, or whether this interface could be grown. Other faces, endings or oxygen contents can give very different values."], "caution": "Some of these results are doubtful; see the notes after them.", "substrate": {"formula": "KErTe2", "space_group": "R-3m", "lattice_lengths_A": [4.428, 4.428, 24.321], "face": "(10-14)", "cells_in_the_ending": 1, "outer_planes_before_relaxing": "KErTe, Te at 0.3 Å", "on_the_relaxed_bare_face": "each element's outermost atom lies at a depth of 0.0 Å for Te, 0.1 Å for K and 0.5 Å for Er", "hse06_gap_eV": 1.65, "r2scan_rvv10_gap_without_spin_orbit_coupling_eV": 1.6, "spin_orbit_coupling_included": true, "bare_ionisation_energy_eV": 4.56, "bare_electron_affinity_eV": 2.92}, "film": {"formula": "TiW", "space_group": "Fd-3m", "lattice_lengths_A": [6.341, 6.341, 6.341], "face": "(110)", "cells_in_the_ending": 1, "outer_planes_before_relaxing": "Ti₂W₂, Ti₂W₂ at 2.2 Å", "on_the_relaxed_bare_face": "each element's outermost atom lies at a depth of 0.0 Å for Ti and 0.2 Å for W", "note": "The lattice lengths are the unstrained crystal's, and the bare levels the strained film's.", "bare_work_function_eV": 4.66}, "fit": "3 cells of TiW(110) on 2 of KErTe₂(10-14), with [1-10] along [1-210], in 84.9 Å² and 120 atoms; the film is strained by +0.8% and −1.2% in the plane and +0.2% along its normal", "values": {"electron_barrier_eV": 0.17, "hole_barrier_eV": 1.48, "work_of_separation_J_per_m2": 1.5, "shortest_distance_across_A": 2.8, "interface_dipole_eV": 1.58}, "standard_errors": {"electron_barrier_eV": 0.2, "hole_barrier_eV": 0.2, "interface_dipole_eV": 0.2}, "definitions": {"electron_barrier_eV": "The substrate's conduction edge less the Fermi level.", "hole_barrier_eV": "The Fermi level less the substrate's valence edge.", "work_of_separation_J_per_m2": "The energy to part the interface into two relaxed slabs, with the film still strained.", "shortest_distance_across_A": "The shortest distance between an atom of the substrate and one of the film.", "interface_dipole_eV": "How far joining raises the film's levels against the substrate's, from where a common vacuum level puts them.", "standard_errors": "Rough allowances for tied endings, a field in a slab, charge in r²SCAN's bands or a semimetal's gap on the k-mesh. They aren't statistical, and leave out the method's own error."}, "search": ["the learned potential PET-MAD, with D3's dispersion, relaxed 32 placings, and has a work of separation of 1.53 J/m² for this one", "KErTe₂ ends, before relaxing and in one cell of its face, in KErTe, Te at 0.3 Å", "TiW ends, before relaxing and in one cell of its face, in Ti₂W₂, Ti₂W₂ at 2.2 Å", "TiW's indices are on its ordered cell's axes, and its (110) is the (110) face of its parent bcc", "the potential has no spin, and was given Y in place of Er"], "other_endings": [], "bonding": "shortest distance across 2.80 Å (W–Te, the film's atom first); contacts within 1.17 times their covalent radii and 0.7 Å of both atoms' shortest: W–Te 5.9 per nm² at 2.80–3.13 Å, Ti–Te 9.4 per nm² at 2.85–3.10 Å, W–Er 4.7 per nm² at 2.89–3.53 Å, Ti–Er 4.7 per nm² at 3.14–3.47 Å, W–K 1.2 per nm² at 3.19 Å, Ti–K 1.2 per nm² at 3.27 Å", "structure": {"cell_A": [[4.428, 0.0, 0.0], [0.0, 19.17, 0.0], [0.0, 0.0, 44.8]], "symbols": "Te K Er Te Te K Er Te Te K Er Te Te K Er Te Te K Er Te Te K Er Te Te K Er Te Te K Er Te Te K Er Te Te K Er Te Te K Er Te Te K Er Te Ti Ti W W Ti Ti W W Ti Ti W W Ti Ti W W Ti Ti W W Ti Ti W W Ti Ti W W Ti Ti W W Ti Ti W W Ti Ti W W Ti Ti W W Ti Ti W W Ti Ti W W Ti Ti W W Ti Ti W W Ti Ti W W Ti Ti W W Ti Ti W W", "substrate_atoms": 48, "positions_from_the_learned_potential_A": [[0.0, 1.96, 7.08], [2.22, 8.83, 7.22], [2.21, 3.94, 7.59], [4.43, 6.11, 7.47], [2.21, 4.01, 10.57], [0.0, 1.35, 10.56], [4.43, 6.19, 10.58], [2.21, 8.3, 10.75], [0.0, 6.12, 13.7], [2.21, 3.45, 13.87], [2.21, 8.24, 13.87], [4.43, 0.77, 14.05], [2.21, 8.17, 16.94], [4.43, 5.49, 17.12], [4.43, 0.7, 17.12], [2.21, 2.82, 17.29], [0.0, 0.61, 20.15], [2.22, 7.49, 20.46], [2.22, 2.78, 20.34], [0.01, 4.9, 20.71], [2.22, 2.36, 23.32], [0.01, 19.1, 23.39], [0.0, 4.36, 23.9], [2.22, 6.78, 24.19], [0.0, 11.54, 7.08], [2.22, 18.42, 7.22], [2.21, 13.52, 7.59], [4.43, 15.69, 7.47], [2.21, 13.6, 10.57], [0.0, 10.93, 10.56], [4.43, 15.78, 10.58], [2.21, 17.89, 10.75], [0.0, 15.7, 13.7], [2.21, 13.03, 13.87], [2.21, 17.82, 13.87], [4.43, 10.36, 14.05], [2.21, 17.75, 16.94], [4.43, 15.08, 17.12], [4.43, 10.29, 17.12], [2.21, 12.4, 17.29], [0.0, 10.26, 20.29], [2.22, 17.18, 20.32], [2.21, 12.4, 20.33], [0.0, 14.52, 20.54], [2.22, 12.64, 24.1], [0.0, 9.79, 23.55], [0.0, 14.72, 23.59], [2.22, 16.71, 24.18], [2.23, 9.95, 37.72], [0.01, 11.59, 37.72], [0.02, 14.75, 37.54], [2.22, 13.17, 37.54], [0.01, 13.16, 35.43], [2.22, 14.77, 35.43], [2.23, 11.56, 35.47], [0.01, 9.98, 35.47], [2.23, 9.97, 33.21], [0.01, 11.57, 33.21], [0.01, 14.76, 33.21], [2.23, 13.17, 33.21], [0.01, 13.2, 30.93], [2.22, 14.77, 30.91], [2.23, 11.6, 30.98], [0.01, 9.98, 31.0], [2.22, 9.94, 28.83], [0.01, 11.6, 28.74], [0.01, 14.76, 28.57], [2.22, 13.18, 28.65], [0.01, 13.04, 26.3], [2.22, 14.73, 26.3], [2.23, 11.42, 26.59], [0.01, 9.95, 26.76], [2.23, 3.56, 37.72], [0.01, 5.2, 37.72], [0.02, 8.36, 37.54], [2.22, 6.78, 37.54], [0.01, 6.77, 35.43], [2.22, 8.38, 35.43], [2.23, 5.17, 35.47], [0.01, 3.59, 35.47], [2.23, 3.58, 33.21], [0.01, 5.18, 33.21], [0.01, 8.37, 33.21], [2.23, 6.78, 33.21], [0.01, 6.78, 30.98], [2.22, 8.37, 31.0], [2.22, 5.18, 30.99], [0.01, 3.57, 30.99], [2.22, 3.56, 28.77], [0.01, 5.22, 28.78], [0.01, 8.34, 28.77], [2.22, 6.78, 28.73], [0.01, 6.76, 26.34], [2.22, 8.44, 26.5], [2.22, 5.18, 26.56], [0.01, 3.66, 26.74], [2.23, 16.34, 37.72], [0.01, 17.98, 37.72], [0.02, 1.97, 37.54], [2.22, 0.39, 37.54], [0.01, 0.38, 35.43], [2.22, 1.99, 35.43], [2.23, 17.95, 35.47], [0.01, 16.37, 35.47], [2.23, 16.36, 33.21], [0.01, 17.96, 33.21], [0.01, 1.98, 33.21], [2.23, 0.39, 33.21], [0.01, 0.35, 30.96], [2.22, 1.96, 30.98], [2.22, 17.93, 30.96], [0.01, 16.34, 30.93], [2.22, 16.35, 28.63], [0.01, 17.94, 28.68], [0.01, 1.99, 28.78], [2.22, 0.42, 28.74], [0.01, 0.49, 26.63], [2.23, 2.18, 26.18], [2.23, 18.08, 26.61], [0.01, 16.43, 26.39]], "relaxed_positions_A": [[0.0, 1.96, 7.08], [2.22, 8.83, 7.22], [2.21, 3.94, 7.59], [4.43, 6.11, 7.47], [2.21, 4.01, 10.57], [0.0, 1.35, 10.56], [4.43, 6.19, 10.58], [2.21, 8.3, 10.75], [0.0, 6.12, 13.7], [2.21, 3.45, 13.87], [2.21, 8.24, 13.87], [4.43, 0.77, 14.05], [2.21, 8.17, 16.94], [4.43, 5.49, 17.12], [4.43, 0.7, 17.12], [2.21, 2.82, 17.29], [0.0, 0.63, 20.11], [2.22, 7.5, 20.48], [2.22, 2.78, 20.34], [0.0, 4.86, 20.71], [2.22, 2.36, 23.28], [0.01, 19.1, 23.36], [0.01, 4.33, 23.88], [2.22, 6.76, 24.17], [0.0, 11.54, 7.08], [2.22, 18.42, 7.22], [2.21, 13.52, 7.59], [4.43, 15.69, 7.47], [2.21, 13.6, 10.57], [0.0, 10.93, 10.56], [4.43, 15.78, 10.58], [2.21, 17.89, 10.75], [0.0, 15.7, 13.7], [2.21, 13.03, 13.87], [2.21, 17.82, 13.87], [4.43, 10.36, 14.05], [2.21, 17.75, 16.94], [4.43, 15.08, 17.12], [4.43, 10.29, 17.12], [2.21, 12.4, 17.29], [0.0, 10.29, 20.23], [2.22, 17.18, 20.37], [2.22, 12.42, 20.33], [0.0, 14.49, 20.54], [2.22, 12.67, 24.07], [0.01, 9.79, 23.54], [0.01, 14.72, 23.59], [2.22, 16.69, 24.13], [2.22, 9.94, 37.67], [0.01, 11.58, 37.67], [0.01, 14.75, 37.49], [2.22, 13.16, 37.49], [0.01, 13.15, 35.39], [2.22, 14.76, 35.38], [2.22, 11.55, 35.42], [0.01, 9.97, 35.42], [2.22, 9.96, 33.16], [0.01, 11.56, 33.16], [0.01, 14.75, 33.16], [2.22, 13.16, 33.16], [0.01, 13.22, 30.88], [2.22, 14.75, 30.85], [2.22, 11.61, 30.94], [0.01, 9.98, 30.95], [2.22, 9.94, 28.81], [0.01, 11.59, 28.71], [0.01, 14.74, 28.5], [2.22, 13.15, 28.6], [0.01, 12.98, 26.2], [2.22, 14.72, 26.26], [2.22, 11.38, 26.55], [0.01, 9.94, 26.72], [2.22, 3.55, 37.67], [0.01, 5.19, 37.67], [0.01, 8.36, 37.49], [2.22, 6.77, 37.49], [0.01, 6.76, 35.39], [2.22, 8.37, 35.38], [2.22, 5.16, 35.42], [0.01, 3.58, 35.42], [2.22, 3.57, 33.16], [0.01, 5.17, 33.16], [0.01, 8.36, 33.16], [2.22, 6.77, 33.16], [0.01, 6.79, 30.96], [2.22, 8.36, 30.94], [2.22, 5.17, 30.95], [0.01, 3.56, 30.94], [2.22, 3.53, 28.73], [0.01, 5.22, 28.76], [0.01, 8.32, 28.74], [2.22, 6.76, 28.69], [0.01, 6.72, 26.33], [2.22, 8.45, 26.46], [2.22, 5.13, 26.51], [0.01, 3.69, 26.7], [2.22, 16.33, 37.67], [0.01, 17.97, 37.67], [0.01, 1.97, 37.49], [2.22, 0.38, 37.49], [0.01, 0.37, 35.39], [2.22, 1.98, 35.38], [2.22, 17.94, 35.42], [0.01, 16.36, 35.42], [2.22, 16.35, 33.16], [0.01, 17.95, 33.16], [0.01, 1.97, 33.16], [2.22, 0.38, 33.16], [0.01, 0.32, 30.89], [2.22, 1.94, 30.95], [2.22, 17.91, 30.91], [0.01, 16.32, 30.88], [2.22, 16.32, 28.58], [0.01, 17.87, 28.59], [0.01, 1.96, 28.75], [2.22, 0.4, 28.7], [0.01, 0.44, 26.59], [2.22, 2.18, 26.14], [2.22, 18.02, 26.59], [0.01, 16.38, 26.31]], "largest_force_eV_per_A": 0.042}, "notes_on_the_results": {"warnings": ["The Fermi level has reached r²SCAN's own conduction band, whose carriers hold it back, so the barriers are less sure. The edges are read just behind the relaxed atoms."]}, "run_times": ["structure search with the learned potential PET-MAD and D3 (120 atoms): 155 s on 16 vCPUs (AMD EPYC).", "r²SCAN+rVV10 potentials and edges of a bulk crystal in our DFT code (4 atoms): 7 s on 16 vCPUs (AMD EPYC).", "HSE06 band edges of a bulk crystal in our DFT code (4 atoms): 27 s on 16 vCPUs (AMD EPYC).", "r²SCAN+rVV10 relaxation of a slab in our DFT code, 3 runs (48 to 120 atoms): 113 to 1,598 s each on 16 vCPUs (Intel Xeon).", "r²SCAN+rVV10 single point of a slab in our DFT code, 3 runs (48 to 120 atoms): 96 to 779 s each on 16 vCPUs (Intel Xeon)."]}